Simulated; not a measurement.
{"formula": "KLiCdS2", "space_group": "P3m1", "property": "effective masses", "method": {"name": "r²SCAN without spin–orbit coupling or phonons, as the bare bands' conductivity masses, averaged over each edge's carriers at 300 K", "program": "The DFT code and BoltzTraP2 26.3.1", "known_error": "In our tests against HSE06 with spin–orbit coupling, r²SCAN's mean masses were 8% off for the electrons of 12 semiconductors and 13% off for the holes of nine, which were mostly too light."}, "notes": ["A carrier's mass is the harmonic mean over directions.", "The distance to the next band is the least at one k-point, among the states within 0.1 eV of the edge.", "Spin–orbit coupling splits a degenerate valence top, and can make the holes' density-of-states mass lighter.", "The remaining notes are on the crystal's structure and ground state.", "The gap in r²SCAN is typically 20 to 30% too narrow, by our tests."], "caution": "The crystal's structure or ground state is in some doubt; see the notes after the results.", "values": {"electron_mass_mₑ": 0.26, "electron_masses_by_direction_mₑ": {"in the ab plane": 0.23, "along c": 0.36}, "electron_density_of_states_mass_mₑ": 0.26, "effective_density_of_conduction_states_at_300_K_per_cm3": 3.3e+18, "conduction_bottom_at": "Γ", "distance_to_the_next_conduction_band_eV": 2.66, "hole_mass_mₑ": 1.6, "hole_masses_by_direction_mₑ": {"in the ab plane": 1.2, "along c": 4.7}, "hole_density_of_states_mass_mₑ": 2.9, "effective_density_of_valence_states_at_300_K_per_cm3": 1.2e+20, "valence_top_at": "Γ", "distance_to_the_next_valence_band_eV": 0.0}, "structure": {"cell": {"a": 4.193, "c": 7.648}, "sites": [["K", "1a", 0, 0, 0], ["Li", "1b", "1/3", "2/3", 0.336], ["Cd", "1c", "2/3", "1/3", 0.5939], ["S", "1b", "1/3", "2/3", 0.7133], ["S", "1c", "2/3", "1/3", 0.2671]], "relaxed_in": "r²SCAN", "starting_structure": "a guess, made by putting other elements into another crystal's structure, and relaxing or resizing it with learned potentials"}, "ground_state": {"method": "r²SCAN", "program": "dft", "energy_above_hull_meV_per_atom": 10, "magnetic_order": "none"}, "notes_on_the_results": {"notes": ["Two bands meet at the valence top, to within 5 meV.", "The remaining notes are on the crystal's structure and ground state.", "The crystal lies 10 meV per atom above another structure of this formula, one from our own calculations in space group P2/m."]}, "run_times": {"this_property": ["r²SCAN single point with band energies, 6 runs (5 atoms, 108 k-points): from 6 s (bands at 41 k-points) to 13 s (bands at 320 k-points) on 4 vCPUs (Intel Xeon), summing to 52 s.", "BoltzTraP2, band interpolation and Boltzmann transport (5 atoms, 4 bands, 288 irreducible k-points): 21 s on 4 vCPUs (AMD EPYC).", "Together these used 4.9 vCPU-minutes."]}}